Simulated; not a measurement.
{"series": "Selective deposition: Mo(cht)(CO)₃ [tricarbonyl(cycloheptatriene)molybdenum] on a layer of AcOH [acetic acid] on each surface", "what_changes": "the surface", "about": "These values are gathered from the members' own records, and the series may have further members that aren't given here. A pair of members is compared in the methods that have both. The methods disagree on it if two put it in opposite orders, each by more than any stated margin, and it's otherwise too close to tell if one is within that margin. Signs are counted likewise. A percentage is null where the mean size is within the margin. Agreement between methods doesn't show that they're right.", "quantities": [{"quantity": "the whole precursor's adsorption energy on the full layer, in eV", "methods_and_checks": ["Plane-wave PAW DFT on slabs in the DFT code. Learned potentials proposed the structures, r²SCAN+rVV10 converged them, and any other method is a single point on those. Energies have no zero-point terms. Each member has the fastest of its searched reactions, by transition-state theory at 250 °C and 10 Pa, so the sort can change along the series. A product can fall back until its by-product leaves, or until a further step uses it up, which is assumed to take a second. An H atom that splits off an arriving molecule on a metal is assumed not to return. The layer is one packing in a small periodic cell, on an ideal slab, and a missing molecule repeats in every cell. A real layer has a range of gaps, and boundaries and dirt, and can spread aside to make room. A co-reactant can also change it, as by hydrolysing a silane's remaining ligands. So these numbers don't say whether a real film grows. No barrier in a layer has been checked against a measurement. Forty cases on layers were searched again, from another seed and with twice the effort. In r²SCAN+rVV10, 76 bound states moved by 0.06 eV on average (5% of the binding), and three were lower by 0.2 to 0.9 eV. 126 reactions' tops moved by 0.15 eV (13% of their mean distance from the gas's level): 12 were lower by 0.2 to 1.3 eV, and 14 higher by 0.2 to 1.0. So the fastest rate at 250 °C moved over a hundredfold on 17 of 75 faces. Both searches share their potentials and their rules for sites, and can miss the same path. These are calculated steps on ideal slabs, and no forecast of whether or where a film grows, even where the methods agree. A rule that we built on such steps called 22 of 50 published cases of selective deposition rightly (44%), where always saying “no selectivity” gets 25."], "members": [{"member": "amorphous Al₂O₃ with 7.2 OH per nm²", "r²SCAN+rVV10": -0.74, "rev-vdW-DF2": -0.59, "optB88-vdW": -0.88, "HSE06-D3(BJ)": -0.72, "ωB97M-V": -0.8}, {"member": "amorphous SiO₂ with 4.1 OH per nm²", "r²SCAN+rVV10": -0.75, "rev-vdW-DF2": -0.64, "optB88-vdW": -0.95, "HSE06-D3(BJ)": -0.78, "ωB97M-V": -0.81}, {"member": "amorphous Si₃N₄ with 4.3 NH₂ and 4.3 NH per nm²", "r²SCAN+rVV10": -0.88, "rev-vdW-DF2": -0.76, "optB88-vdW": -1.07, "HSE06-D3(BJ)": -0.88, "ωB97M-V": -0.96}, {"member": "bare TiN(100)", "r²SCAN+rVV10": -0.64, "rev-vdW-DF2": -0.49, "optB88-vdW": -0.75}, {"member": "bare W(110)", "r²SCAN+rVV10": -0.67, "rev-vdW-DF2": -0.57, "optB88-vdW": -0.78}]}, {"quantity": "the energy of the fastest reaction's top on the full layer, from the reactants, in eV", "methods_and_checks": ["Plane-wave PAW DFT on slabs in the DFT code. Learned potentials proposed the structures, r²SCAN+rVV10 converged them, and any other method is a single point on those. Energies have no zero-point terms. Each member has the fastest of its searched reactions, by transition-state theory at 250 °C and 10 Pa, so the sort can change along the series. A product can fall back until its by-product leaves, or until a further step uses it up, which is assumed to take a second. An H atom that splits off an arriving molecule on a metal is assumed not to return. The layer is one packing in a small periodic cell, on an ideal slab, and a missing molecule repeats in every cell. A real layer has a range of gaps, and boundaries and dirt, and can spread aside to make room. A co-reactant can also change it, as by hydrolysing a silane's remaining ligands. So these numbers don't say whether a real film grows. No barrier in a layer has been checked against a measurement. Forty cases on layers were searched again, from another seed and with twice the effort. In r²SCAN+rVV10, 76 bound states moved by 0.06 eV on average (5% of the binding), and three were lower by 0.2 to 0.9 eV. 126 reactions' tops moved by 0.15 eV (13% of their mean distance from the gas's level): 12 were lower by 0.2 to 1.3 eV, and 14 higher by 0.2 to 1.0. So the fastest rate at 250 °C moved over a hundredfold on 17 of 75 faces. Both searches share their potentials and their rules for sites, and can miss the same path. These are calculated steps on ideal slabs, and no forecast of whether or where a film grows, even where the methods agree. A rule that we built on such steps called 22 of 50 published cases of selective deposition rightly (44%), where always saying “no selectivity” gets 25."], "members": [{"member": "amorphous Al₂O₃ with 7.2 OH per nm²", "note": "[C₂H₃O₂]* + Mo(cht)(CO)₃ → [C₂H₃O₂]Mo(cht)(CO)₂* + CO, where the inhibitor's group is in square brackets.", "r²SCAN+rVV10": 0.99, "rev-vdW-DF2": 1.07, "optB88-vdW": 0.81, "HSE06-D3(BJ)": 1.04, "ωB97M-V": 0.95}, {"member": "amorphous SiO₂ with 4.1 OH per nm²", "note": "[C₂H₃O₂]* + Mo(cht)(CO)₃ → [C₂H₃O₂]Mo(cht)(CO)₂* + CO, where the inhibitor's group is in square brackets.", "r²SCAN+rVV10": 0.81, "rev-vdW-DF2": 0.91, "optB88-vdW": 0.6, "HSE06-D3(BJ)": 0.87, "ωB97M-V": 0.74}, {"member": "amorphous Si₃N₄ with 4.3 NH₂ and 4.3 NH per nm²", "note": "[C₂H₃O₂]* + Mo(cht)(CO)₃ → [C₂H₃O₂]Mo(cht)(CO)₂* + CO, where the inhibitor's group is in square brackets.", "r²SCAN+rVV10": 0.97, "rev-vdW-DF2": 1.08, "optB88-vdW": 0.76, "HSE06-D3(BJ)": 1.01, "ωB97M-V": 0.84}, {"member": "bare TiN(100)", "note": "Mo(cht)(CO)₃ → C₁₀H₇MoO₃* + H*, by C–H scission, on the face's metal atoms. Its top is a constrained structure, and no saddle.", "r²SCAN+rVV10": 3.44, "rev-vdW-DF2": 3.63, "optB88-vdW": 3.31}, {"member": "bare W(110)", "note": "[C₂H₃O₂]* + Mo(cht)(CO)₃ → [C₂H₃O₂]Mo(cht)(CO)₂* + CO, where the inhibitor's group is in square brackets.", "r²SCAN+rVV10": 1.19, "rev-vdW-DF2": 1.38, "optB88-vdW": 1.07}]}, {"quantity": "the whole precursor's adsorption energy on the layer with one molecule missing, in eV", "methods_and_checks": ["Plane-wave PAW DFT on slabs in the DFT code. Learned potentials proposed the structures, r²SCAN+rVV10 converged them, and any other method is a single point on those. Energies have no zero-point terms. Each member has the fastest of its searched reactions, by transition-state theory at 250 °C and 10 Pa, so the sort can change along the series. A product can fall back until its by-product leaves, or until a further step uses it up, which is assumed to take a second. An H atom that splits off an arriving molecule on a metal is assumed not to return. The layer is one packing in a small periodic cell, on an ideal slab, and a missing molecule repeats in every cell. A real layer has a range of gaps, and boundaries and dirt, and can spread aside to make room. A co-reactant can also change it, as by hydrolysing a silane's remaining ligands. So these numbers don't say whether a real film grows. No barrier in a layer has been checked against a measurement. Forty cases on layers were searched again, from another seed and with twice the effort. In r²SCAN+rVV10, 76 bound states moved by 0.06 eV on average (5% of the binding), and three were lower by 0.2 to 0.9 eV. 126 reactions' tops moved by 0.15 eV (13% of their mean distance from the gas's level): 12 were lower by 0.2 to 1.3 eV, and 14 higher by 0.2 to 1.0. So the fastest rate at 250 °C moved over a hundredfold on 17 of 75 faces. Both searches share their potentials and their rules for sites, and can miss the same path. These are calculated steps on ideal slabs, and no forecast of whether or where a film grows, even where the methods agree. A rule that we built on such steps called 22 of 50 published cases of selective deposition rightly (44%), where always saying “no selectivity” gets 25."], "members": [{"member": "amorphous Al₂O₃ with 7.2 OH per nm²", "r²SCAN+rVV10": -0.87, "rev-vdW-DF2": -0.73, "optB88-vdW": -1.06, "HSE06-D3(BJ)": -0.92, "ωB97M-V": -0.97}, {"member": "amorphous SiO₂ with 4.1 OH per nm²", "r²SCAN+rVV10": -0.78, "rev-vdW-DF2": -0.69, "optB88-vdW": -1.0, "HSE06-D3(BJ)": -0.85, "ωB97M-V": -0.83}, {"member": "amorphous Si₃N₄ with 4.3 NH₂ and 4.3 NH per nm²", "r²SCAN+rVV10": -0.86, "rev-vdW-DF2": -0.74, "optB88-vdW": -1.06, "HSE06-D3(BJ)": -0.89, "ωB97M-V": -0.96}, {"member": "bare TiN(100)", "r²SCAN+rVV10": -1.16, "rev-vdW-DF2": -0.86, "optB88-vdW": -1.25}, {"member": "bare W(110)", "r²SCAN+rVV10": -0.54, "rev-vdW-DF2": -0.45, "optB88-vdW": -0.65}]}, {"quantity": "the energy of the fastest reaction's top on the layer with one molecule missing, from the reactants, in eV", "methods_and_checks": ["Plane-wave PAW DFT on slabs in the DFT code. Learned potentials proposed the structures, r²SCAN+rVV10 converged them, and any other method is a single point on those. Energies have no zero-point terms. Each member has the fastest of its searched reactions, by transition-state theory at 250 °C and 10 Pa, so the sort can change along the series. A product can fall back until its by-product leaves, or until a further step uses it up, which is assumed to take a second. An H atom that splits off an arriving molecule on a metal is assumed not to return. The layer is one packing in a small periodic cell, on an ideal slab, and a missing molecule repeats in every cell. A real layer has a range of gaps, and boundaries and dirt, and can spread aside to make room. A co-reactant can also change it, as by hydrolysing a silane's remaining ligands. So these numbers don't say whether a real film grows. No barrier in a layer has been checked against a measurement. Forty cases on layers were searched again, from another seed and with twice the effort. In r²SCAN+rVV10, 76 bound states moved by 0.06 eV on average (5% of the binding), and three were lower by 0.2 to 0.9 eV. 126 reactions' tops moved by 0.15 eV (13% of their mean distance from the gas's level): 12 were lower by 0.2 to 1.3 eV, and 14 higher by 0.2 to 1.0. So the fastest rate at 250 °C moved over a hundredfold on 17 of 75 faces. Both searches share their potentials and their rules for sites, and can miss the same path. These are calculated steps on ideal slabs, and no forecast of whether or where a film grows, even where the methods agree. A rule that we built on such steps called 22 of 50 published cases of selective deposition rightly (44%), where always saying “no selectivity” gets 25."], "members": [{"member": "amorphous Al₂O₃ with 7.2 OH per nm²", "note": "[C₂H₃O₂]* + Mo(cht)(CO)₃ → [C₂H₃O₂]Mo(cht)(CO)₂* + CO, where the inhibitor's group is in square brackets. Its top is a constrained structure, and no saddle.", "r²SCAN+rVV10": 0.89, "rev-vdW-DF2": 1.03, "optB88-vdW": 0.73, "HSE06-D3(BJ)": 0.91, "ωB97M-V": 0.78}, {"member": "amorphous SiO₂ with 4.1 OH per nm²", "note": "[C₂H₃O₂]* + Mo(cht)(CO)₃ → [C₂H₃O₂]Mo(cht)(CO)₂* + CO, where the inhibitor's group is in square brackets.", "r²SCAN+rVV10": 0.86, "rev-vdW-DF2": 0.96, "optB88-vdW": 0.68, "HSE06-D3(BJ)": 0.93, "ωB97M-V": 0.79}, {"member": "amorphous Si₃N₄ with 4.3 NH₂ and 4.3 NH per nm²", "note": "[C₂H₃O₂]* + Mo(cht)(CO)₃ → [C₂H₃O₂]Mo(cht)(CO)₂* + CO, where the inhibitor's group is in square brackets.", "r²SCAN+rVV10": 0.72, "rev-vdW-DF2": 0.92, "optB88-vdW": 0.53, "HSE06-D3(BJ)": 0.8, "ωB97M-V": 0.53}, {"member": "bare W(110)", "note": "Mo(cht)(CO)₃ → Mo(cht)(CO)₂* + CO*.", "r²SCAN+rVV10": 1.36, "rev-vdW-DF2": 1.66, "optB88-vdW": 1.37}]}]}